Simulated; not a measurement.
{"material": "P-3m1 Ti₂O(0001) on P4₂/nmc Zn₃P₂(101)", "family": "metals on semiconductors and insulators", "design": {"substrate": "Zn3P2", "film": "Ti2O", "fit": 1}, "method": "One abrupt interface between two stoichiometric slabs in vacuum, at 0 K, with the film strained to the substrate. Indices are on the axes of each space group's standard setting. Each crystal was relaxed beforehand in r²SCAN+rVV10 in VASP. The learned potential PET-MAD ranked its faces and endings, and with D3 chose the arrangement, and but for magnetic metals and some other magnets set the film's thinning and inner displacements and each slab's far face, which DFT holds as they are. r²SCAN+rVV10 in our DFT code (PAW, 480 eV, dipole correction) relaxed up to 6 Å on each side of the interface, and the same atoms of each slab alone, for up to three pairs of endings. The values are those of the pair with the highest work of separation less the cost of its two cuts, which is the potential's less what the bare slabs gain in DFT. Band edges are those of the unstrained bulk crystals in HSE06, plus any spin–orbit shift from r²SCAN in VASP, lined up by the atoms' potentials in each slab's middle, and followed to the interface along any field there.", "check_against_measurements": {"summary": "The barriers were compared with published measurements on 249 pairs, whatever face was measured and with a pair's two barriers related by its measured gap, and were 0.45 eV off for electrons and 0.53 for holes (root mean square), with the largest misses on wide gaps. Their differences between two substrates under one metal beat predicting none, though for electrons only narrowly without the gaps of over 5 eV, but those between two metals on one substrate didn't: they were 0.44 eV off against 0.38, though 70% of those measured at 0.2 eV or more had the right sign. The works were compared with those of 62 pairs, mostly from liquid drops on ceramics or glass and then raised by 28% (the median by which the solid metals' calculated surface energies exceed their liquids' measured surface tensions), and were 0.76 J/m² too high on average, most of all on nitrides, SiC and diamond, and their differences were worse than predicting none (1.04 against 0.54 J/m²). The dipole is unchecked. Where two metals' barriers were calculated to differ by 0.65 eV or more, the measured difference was typically a third of that, so a ranking of metals is the calculation's, and may not hold in real contacts. The 25 electron barriers that were calculated at 0.6 eV or less, with 1.5 eV or more for holes, were 0.5 eV too low on average. About a fifth of the library was added after this comparison: most of its magnets, ordered alloys and semimetals, every crystal of over 24 atoms, and those with Pr, Nd or a noble gas. Eleven electron barriers with those metals, seven of them Cr's, were then 0.77 eV off, or 0.43 without Cr on BN, which was 2.2 eV too low. Three more were stopped unfinished.", "properties": {"electron barrier": {"bar": "missed, with an error in a change of substrate of 0.63 eV, against a bar of 0.40 and 1.31 for predicting no change", "least_change_taken_as_resolved": "0.65 eV"}, "hole barrier": {"bar": "missed, with an error in a change of substrate of 0.80 eV, against a bar of 0.40 and 1.71 for predicting no change", "least_change_taken_as_resolved": "0.8 eV"}}, "failed": {"a barrier's change between two metals on one substrate": "an error of 0.44 eV, against a bar of 0.40 and 0.38 for predicting no change", "work of separation": "an error in a change of 1.04 J/m², against a bar of 0.45 and 0.54 for predicting no change"}}, "known_limit": "Against measurements of liquid metals on crystals with a gap, this method's works of separation did worse than predicting no change. They are those of ideal, clean faces, and can be many times the measured ones, above all on diamond, SiC and nitrides.", "warnings": ["Only those faces of Zn₃P₂ that have small cells were tried, so it may have one of lower energy.", "Nothing tests how far the two crystals would react in time, or whether this interface could be grown. Other faces, endings or oxygen contents can give very different values."], "caution": "Some of these results are doubtful; see the notes after them.", "substrate": {"formula": "Zn3P2", "space_group": "P4_2/nmc", "lattice_lengths_A": [7.996, 7.996, 11.306], "face": "(101)", "cells_in_the_ending": 1, "outer_planes_before_relaxing": "Zn₃, Zn₄ at 0.4 Å, P₈ at 1.0 Å, Zn₅ at 1.9 Å", "on_the_relaxed_bare_face": "each element's outermost atom lies at a depth of 0.0 Å for Zn and 0.4 Å for P", "hse06_gap_eV": 1.17, "r2scan_rvv10_gap_without_spin_orbit_coupling_eV": 0.67, "spin_orbit_coupling_included": true, "bare_ionisation_energy_eV": 4.78, "bare_electron_affinity_eV": 3.61}, "film": {"formula": "Ti2O", "space_group": "P-3m1", "lattice_lengths_A": [2.948, 2.948, 4.814], "face": "(0001)", "cells_in_the_ending": 1, "outer_planes_before_relaxing": "Ti, Ti at 2.2 Å", "on_the_relaxed_bare_face": "each element's outermost atom lies at a depth of 0.0 Å for Ti and 3.5 Å for O", "note": "The lattice lengths are the unstrained crystal's, and the bare levels the strained film's.", "bare_work_function_eV": 4.6}, "fit": "14 cells of Ti₂O(0001) on 1 of Zn₃P₂(101), with [5-4-10] along [010], in 110.7 Å² and 286 atoms; the film is strained by +2.5% and +2.5% in the plane and −1.8% along its normal", "values": {"electron_barrier_eV": 0.68, "hole_barrier_eV": 0.49, "work_of_separation_J_per_m2": 2.96, "shortest_distance_across_A": 2.51, "interface_dipole_eV": 0.31}, "standard_errors": {}, "definitions": {"electron_barrier_eV": "The substrate's conduction edge less the Fermi level.", "hole_barrier_eV": "The Fermi level less the substrate's valence edge.", "work_of_separation_J_per_m2": "The energy to part the interface into two relaxed slabs, with the film still strained.", "shortest_distance_across_A": "The shortest distance between an atom of the substrate and one of the film.", "interface_dipole_eV": "How far joining raises the film's levels against the substrate's, from where a common vacuum level puts them."}, "search": ["the learned potential PET-MAD, with D3's dispersion, relaxed 64 placings of 4 pairs of endings, and has a work of separation of 3.18 J/m² for this one", "Zn₃P₂ ends, before relaxing and in one cell of its face, in Zn₃, Zn₄ at 0.4 Å, P₈ at 1.0 Å, Zn₅ at 1.9 Å", "Ti₂O ends, before relaxing and in one cell of its face, in Ti, Ti at 2.2 Å"], "other_endings": ["in the same DFT with Zn₃P₂ ending in Zn₅, P₈ at 1.0 Å, Zn₄ at 1.6 Å, Zn₃ at 1.9 Å, which ranks 0.23 J/m² behind: electron barrier 0.34 eV, hole barrier 0.83 eV, dipole +0.88 eV and work of separation 2.75 J/m², with a bare ionisation energy of 4.55 eV for Zn₃P₂ and Ti–P nearest across (its joined cell's furthest atom, of P, moved 1.39 Å; less sure, for a rearranged joined cell)"], "bonding": "shortest distance across 2.51 Å (Ti–P, the film's atom first); contacts within 1.17 times their covalent radii and 0.7 Å of both atoms' shortest: Ti–P 21.7 per nm² at 2.51–2.70 Å, Ti–Zn 28.9 per nm² at 2.58–3.21 Å", "structure": {"cell_A": [[7.996, 0.0, 0.0], [0.0, 13.848, 0.0], [0.0, 0.0, 51.84]], "symbols": "Zn Zn Zn Zn Zn Zn Zn P P P P P P P P Zn Zn Zn Zn Zn Zn Zn Zn Zn Zn P P P P P P P P Zn Zn Zn Zn Zn Zn Zn Zn Zn Zn Zn Zn Zn Zn P P P P P P P P Zn Zn Zn Zn Zn Zn Zn Zn Zn Zn P P P P P P P P Zn Zn Zn Zn Zn Zn Zn Zn Zn Zn Zn Zn Zn Zn P P P P P P P P Zn Zn Zn Zn Zn Zn Zn Zn Zn Zn P P P P P P P P Zn Zn Zn Zn Zn Zn Zn Zn Zn Zn Zn Zn Zn Zn P P P P P P P P Zn Zn Zn Zn Zn Zn Zn Zn Zn Zn P P P P P P P P Zn Zn Zn Zn Zn Zn Zn O Ti Ti O Ti Ti O Ti Ti O Ti Ti O Ti Ti O Ti Ti O Ti Ti O Ti Ti O Ti Ti O Ti Ti O Ti Ti O Ti Ti O Ti Ti O Ti Ti O Ti Ti O Ti Ti O Ti Ti O Ti Ti O Ti Ti O Ti Ti O Ti Ti O Ti Ti O Ti Ti O Ti Ti O Ti Ti O Ti Ti O Ti Ti O Ti Ti O Ti Ti O Ti Ti O Ti Ti O Ti Ti O Ti Ti O Ti Ti O Ti Ti O Ti Ti O Ti Ti O Ti Ti O Ti Ti O Ti Ti O Ti Ti O Ti Ti", "substrate_atoms": 160, "positions_from_the_learned_potential_A": [[3.99, 0.08, 6.81], [2.08, 3.5, 7.03], [5.92, 3.5, 7.04], [5.96, 10.29, 7.18], [2.04, 10.29, 7.18], [7.99, 7.03, 7.16], [3.99, 6.86, 7.23], [7.99, 9.31, 7.37], [1.93, 5.78, 7.36], [2.08, 12.67, 7.29], [5.91, 12.67, 7.28], [6.05, 5.79, 7.36], [7.99, 2.3, 7.21], [4.0, 9.17, 7.39], [4.0, 2.3, 7.24], [7.99, 12.01, 8.35], [0.01, 4.31, 8.49], [6.54, 0.8, 8.44], [1.45, 0.81, 8.45], [4.0, 11.92, 8.56], [7.99, 9.01, 9.7], [4.0, 2.48, 9.61], [5.74, 5.92, 9.73], [2.25, 5.92, 9.72], [4.0, 8.91, 9.74], [7.99, 4.65, 10.73], [3.99, 4.6, 10.64], [8.0, 11.59, 10.66], [2.04, 1.19, 10.69], [1.96, 8.09, 10.72], [6.03, 8.09, 10.72], [5.96, 1.19, 10.69], [4.0, 11.5, 10.82], [0.0, 0.03, 11.24], [4.0, 13.8, 11.26], [6.02, 10.58, 11.36], [1.97, 10.58, 11.36], [1.74, 3.37, 11.56], [6.26, 3.37, 11.56], [0.0, 6.74, 11.66], [4.0, 4.8, 12.97], [2.26, 8.16, 13.07], [5.74, 8.16, 13.07], [5.97, 0.95, 13.27], [2.02, 0.95, 13.27], [0.0, 11.6, 13.41], [4.0, 11.52, 13.46], [0.0, 0.04, 13.92], [1.97, 10.37, 13.92], [2.03, 3.44, 13.92], [5.97, 3.44, 13.92], [6.03, 10.37, 13.92], [0.0, 6.89, 13.97], [4.0, 13.81, 13.97], [4.0, 6.88, 13.98], [0.0, 2.63, 14.86], [0.0, 9.02, 14.88], [6.26, 5.6, 14.88], [1.74, 5.6, 14.88], [4.0, 2.54, 14.91], [0.0, 13.61, 16.25], [5.74, 10.55, 16.28], [2.26, 10.55, 16.28], [4.0, 7.14, 16.28], [4.0, 13.53, 16.3], [0.0, 9.27, 17.18], [4.0, 9.26, 17.19], [0.0, 2.34, 17.19], [2.03, 5.79, 17.24], [1.97, 12.71, 17.24], [6.03, 12.71, 17.24], [5.97, 5.79, 17.24], [4.0, 2.26, 17.24], [0.0, 4.63, 17.7], [4.0, 4.55, 17.75], [6.02, 1.35, 17.89], [1.97, 1.35, 17.89], [1.74, 7.99, 18.09], [6.26, 7.99, 18.09], [0.0, 11.36, 18.19], [4.0, 9.41, 19.5], [2.26, 12.78, 19.6], [5.74, 12.78, 19.6], [5.97, 5.57, 19.8], [2.02, 5.57, 19.8], [0.0, 2.37, 19.93], [4.0, 2.29, 19.99], [0.0, 4.66, 20.45], [1.97, 1.14, 20.45], [2.03, 8.06, 20.45], [5.97, 8.06, 20.45], [6.03, 1.14, 20.45], [0.0, 11.51, 20.5], [4.0, 4.58, 20.5], [4.0, 11.5, 20.51], [0.0, 7.24, 21.39], [0.0, 13.63, 21.41], [6.26, 10.22, 21.41], [1.74, 10.22, 21.41], [4.0, 7.16, 21.44], [0.0, 4.38, 22.77], [4.0, 11.75, 22.81], [5.74, 1.32, 22.8], [2.26, 1.32, 22.8], [4.0, 4.3, 22.83], [0.0, 0.04, 23.71], [4.0, 0.03, 23.72], [0.0, 6.95, 23.72], [2.03, 10.4, 23.77], [1.97, 3.48, 23.77], [6.03, 3.48, 23.77], [5.97, 10.4, 23.77], [4.0, 6.88, 23.77], [0.0, 9.25, 24.22], [4.0, 9.17, 24.28], [6.02, 5.97, 24.42], [1.97, 5.97, 24.42], [1.74, 12.61, 24.62], [6.26, 12.61, 24.62], [0.0, 2.12, 24.72], [4.0, 0.18, 26.03], [2.26, 3.55, 26.13], [5.74, 3.55, 26.13], [6.1, 10.33, 26.28], [2.11, 10.21, 26.46], [7.93, 7.03, 26.39], [3.84, 7.02, 26.21], [0.07, 9.26, 26.89], [1.89, 5.75, 26.9], [2.0, 12.64, 26.99], [5.93, 12.74, 26.98], [5.97, 5.8, 26.93], [0.05, 2.38, 27.06], [4.18, 9.24, 27.06], [3.99, 2.3, 26.94], [7.92, 12.46, 28.29], [7.86, 4.57, 27.86], [6.65, 0.92, 28.26], [1.43, 0.78, 28.23], [4.01, 11.69, 27.87], [7.91, 9.3, 29.15], [5.12, 7.42, 28.49], [3.08, 5.99, 28.85], [3.94, 2.42, 29.18], [3.78, 7.55, 30.53], [7.95, 4.77, 30.21], [3.31, 4.33, 30.5], [7.28, 11.33, 30.42], [2.5, 0.86, 30.44], [1.85, 9.01, 30.52], [6.51, 7.76, 30.46], [6.0, 2.0, 30.44], [3.95, 11.68, 30.22], [7.92, 0.1, 30.43], [4.89, 13.78, 30.51], [5.29, 9.8, 30.51], [1.65, 11.48, 30.49], [1.24, 2.86, 30.51], [5.64, 4.57, 30.46], [0.95, 6.85, 30.5], [6.78, 8.06, 45.03], [0.49, 7.73, 44.17], [7.35, 6.4, 41.83], [6.78, 8.05, 40.61], [0.5, 7.72, 39.35], [7.35, 6.4, 37.14], [6.79, 8.09, 35.88], [0.41, 7.71, 34.57], [7.12, 6.21, 32.36], [1.06, 6.08, 45.03], [2.78, 5.75, 44.17], [1.64, 4.43, 41.83], [1.07, 6.07, 40.61], [2.78, 5.74, 39.35], [1.64, 4.42, 37.13], [1.04, 6.1, 35.89], [2.78, 5.76, 34.72], [1.62, 4.73, 32.37], [3.92, 7.07, 45.03], [5.63, 6.74, 44.17], [4.5, 5.42, 41.83], [3.92, 7.06, 40.61], [5.64, 6.73, 39.35], [4.5, 5.4, 37.14], [3.93, 7.06, 35.95], [5.64, 6.71, 34.73], [4.35, 5.53, 32.52], [0.49, 3.11, 45.03], [2.21, 2.78, 44.17], [1.07, 1.46, 41.83], [0.5, 3.1, 40.61], [2.21, 2.77, 39.35], [1.08, 1.46, 37.14], [0.54, 3.12, 35.88], [2.23, 2.83, 34.54], [1.1, 1.29, 32.56], [3.35, 4.1, 45.03], [5.06, 3.77, 44.17], [3.93, 2.45, 41.83], [3.35, 4.09, 40.61], [5.07, 3.76, 39.35], [3.93, 2.45, 37.12], [3.38, 4.06, 35.84], [5.11, 3.71, 34.5], [3.92, 2.39, 32.06], [6.21, 5.09, 45.03], [7.92, 4.76, 44.17], [6.78, 3.44, 41.83], [6.21, 5.08, 40.61], [7.92, 4.75, 39.35], [6.78, 3.43, 37.13], [6.2, 5.04, 35.88], [7.93, 4.75, 34.63], [7.09, 3.31, 32.35], [7.92, 0.14, 45.03], [1.64, 13.66, 44.17], [0.5, 12.34, 41.83], [7.92, 0.14, 40.61], [1.64, 13.66, 39.35], [0.5, 12.33, 37.14], [7.93, 0.14, 35.94], [1.63, 13.63, 34.72], [0.35, 12.35, 32.56], [2.78, 1.13, 45.03], [4.49, 0.8, 44.17], [3.35, 13.33, 41.83], [2.78, 1.13, 40.61], [4.5, 0.8, 39.35], [3.36, 13.33, 37.13], [2.8, 1.16, 35.85], [4.42, 0.77, 34.54], [3.09, 13.1, 32.35], [5.63, 2.12, 45.03], [7.35, 1.79, 44.17], [6.21, 0.47, 41.83], [5.64, 2.11, 40.61], [7.35, 1.79, 39.35], [6.2, 0.48, 37.14], [5.59, 2.12, 35.85], [7.37, 1.79, 34.72], [6.32, 0.58, 32.57], [7.35, 11.02, 45.03], [1.06, 10.69, 44.17], [7.92, 9.37, 41.83], [7.35, 11.02, 40.61], [1.07, 10.69, 39.35], [7.93, 9.37, 37.13], [7.38, 11.0, 35.87], [1.14, 10.62, 34.54], [7.89, 9.37, 32.09], [2.21, 12.01, 45.03], [3.92, 11.68, 44.17], [2.78, 10.36, 41.83], [2.21, 12.01, 40.61], [3.92, 11.68, 39.35], [2.79, 10.36, 37.14], [2.21, 11.97, 35.88], [3.93, 11.67, 34.63], [3.1, 10.22, 32.34], [5.06, 13.0, 45.03], [6.78, 12.67, 44.17], [5.64, 11.35, 41.83], [5.07, 12.99, 40.61], [6.78, 12.67, 39.35], [5.64, 11.35, 37.14], [5.04, 13.03, 35.88], [6.78, 12.69, 34.72], [5.61, 11.69, 32.35], [1.64, 9.04, 45.03], [3.35, 8.71, 44.17], [2.21, 7.39, 41.83], [1.64, 9.04, 40.61], [3.35, 8.71, 39.35], [2.2, 7.4, 37.15], [1.61, 9.04, 35.87], [3.38, 8.71, 34.74], [2.25, 7.53, 32.62], [4.49, 10.03, 45.03], [6.21, 9.7, 44.17], [5.07, 8.38, 41.83], [4.5, 10.03, 40.61], [6.21, 9.7, 39.35], [5.08, 8.39, 37.15], [4.53, 10.05, 35.89], [6.24, 9.79, 34.57], [5.15, 8.28, 32.62]], "relaxed_positions_A": [[3.99, 0.08, 6.81], [2.08, 3.5, 7.03], [5.92, 3.5, 7.04], [5.96, 10.29, 7.18], [2.04, 10.29, 7.18], [7.99, 7.03, 7.16], [3.99, 6.86, 7.23], [7.99, 9.31, 7.37], [1.93, 5.78, 7.36], [2.08, 12.67, 7.29], [5.91, 12.67, 7.28], [6.05, 5.79, 7.36], [7.99, 2.3, 7.21], [4.0, 9.17, 7.39], [4.0, 2.3, 7.24], [7.99, 12.01, 8.35], [0.01, 4.31, 8.49], [6.54, 0.8, 8.44], [1.45, 0.81, 8.45], [4.0, 11.92, 8.56], [7.99, 9.01, 9.7], [4.0, 2.48, 9.61], [5.74, 5.92, 9.73], [2.25, 5.92, 9.72], [4.0, 8.91, 9.74], [7.99, 4.65, 10.73], [3.99, 4.6, 10.64], [8.0, 11.59, 10.66], [2.04, 1.19, 10.69], [1.96, 8.09, 10.72], [6.03, 8.09, 10.72], [5.96, 1.19, 10.69], [4.0, 11.5, 10.82], [0.0, 0.03, 11.24], [4.0, 13.8, 11.26], [6.02, 10.58, 11.36], [1.97, 10.58, 11.36], [1.74, 3.37, 11.56], [6.26, 3.37, 11.56], [0.0, 6.74, 11.66], [4.0, 4.8, 12.97], [2.26, 8.16, 13.07], [5.74, 8.16, 13.07], [5.97, 0.95, 13.27], [2.02, 0.95, 13.27], [0.0, 11.6, 13.41], [4.0, 11.52, 13.46], [0.0, 0.04, 13.92], [1.97, 10.37, 13.92], [2.03, 3.44, 13.92], [5.97, 3.44, 13.92], [6.03, 10.37, 13.92], [0.0, 6.89, 13.97], [4.0, 13.81, 13.97], [4.0, 6.88, 13.98], [0.0, 2.63, 14.86], [0.0, 9.02, 14.88], [6.26, 5.6, 14.88], [1.74, 5.6, 14.88], [4.0, 2.54, 14.91], [0.0, 13.61, 16.25], [5.74, 10.55, 16.28], [2.26, 10.55, 16.28], [4.0, 7.14, 16.28], [4.0, 13.53, 16.3], [0.0, 9.27, 17.18], [4.0, 9.26, 17.19], [0.0, 2.34, 17.19], [2.03, 5.79, 17.24], [1.97, 12.71, 17.24], [6.03, 12.71, 17.24], [5.97, 5.79, 17.24], [4.0, 2.26, 17.24], [0.0, 4.63, 17.7], [4.0, 4.55, 17.75], [6.02, 1.35, 17.89], [1.97, 1.35, 17.89], [1.74, 7.99, 18.09], [6.26, 7.99, 18.09], [0.0, 11.36, 18.19], [4.0, 9.41, 19.5], [2.26, 12.78, 19.6], [5.74, 12.78, 19.6], [5.97, 5.57, 19.8], [2.02, 5.57, 19.8], [0.0, 2.37, 19.93], [4.0, 2.29, 19.99], [0.0, 4.66, 20.45], [1.97, 1.14, 20.45], [2.03, 8.06, 20.45], [5.97, 8.06, 20.45], [6.03, 1.14, 20.45], [0.0, 11.51, 20.5], [4.0, 4.58, 20.5], [4.0, 11.5, 20.51], [0.0, 7.24, 21.39], [0.0, 13.63, 21.41], [6.26, 10.22, 21.41], [1.74, 10.22, 21.41], [4.0, 7.16, 21.44], [0.0, 4.38, 22.77], [4.0, 11.75, 22.81], [5.74, 1.32, 22.8], [2.26, 1.32, 22.8], [4.0, 4.3, 22.83], [0.0, 0.04, 23.71], [4.0, 0.03, 23.72], [0.0, 6.95, 23.72], [2.03, 10.4, 23.77], [1.97, 3.48, 23.77], [6.03, 3.48, 23.77], [5.97, 10.4, 23.77], [4.0, 6.88, 23.77], [0.0, 9.25, 24.22], [4.0, 9.17, 24.28], [6.02, 5.97, 24.42], [1.97, 5.97, 24.42], [1.74, 12.61, 24.62], [6.26, 12.61, 24.62], [0.0, 2.12, 24.72], [4.0, 0.18, 26.03], [2.26, 3.55, 26.13], [5.74, 3.55, 26.13], [6.1, 10.34, 26.28], [2.09, 10.2, 26.52], [7.93, 7.03, 26.42], [3.82, 7.04, 26.2], [0.04, 9.26, 26.93], [1.89, 5.75, 26.91], [1.97, 12.64, 27.0], [5.92, 12.75, 26.99], [5.96, 5.81, 26.95], [0.08, 2.4, 27.05], [4.18, 9.26, 27.04], [4.0, 2.3, 26.95], [7.88, 12.44, 28.3], [7.84, 4.57, 27.9], [6.65, 0.95, 28.24], [1.4, 0.77, 28.27], [3.98, 11.72, 27.9], [7.9, 9.29, 29.2], [5.17, 7.52, 28.47], [3.26, 5.9, 28.75], [3.95, 2.42, 29.2], [3.75, 7.52, 30.47], [7.96, 4.75, 30.24], [3.3, 4.36, 30.51], [7.28, 11.32, 30.45], [2.52, 0.85, 30.46], [1.85, 9.01, 30.54], [6.51, 7.73, 30.51], [6.01, 1.99, 30.45], [3.96, 11.67, 30.26], [7.92, 0.1, 30.38], [4.9, 13.77, 30.53], [5.3, 9.78, 30.53], [1.65, 11.53, 30.52], [1.28, 2.85, 30.54], [5.65, 4.54, 30.52], [0.97, 6.83, 30.5], [6.77, 8.05, 45.08], [0.49, 7.72, 44.22], [7.35, 6.4, 41.88], [6.78, 8.05, 40.66], [0.49, 7.72, 39.4], [7.35, 6.39, 37.17], [6.79, 8.09, 35.91], [0.41, 7.71, 34.56], [7.12, 6.18, 32.38], [1.06, 6.08, 45.08], [2.78, 5.75, 44.22], [1.64, 4.42, 41.88], [1.07, 6.07, 40.66], [2.78, 5.74, 39.4], [1.64, 4.41, 37.17], [1.04, 6.08, 35.93], [2.76, 5.76, 34.76], [1.61, 4.74, 32.38], [3.92, 7.06, 45.08], [5.63, 6.73, 44.22], [4.49, 5.41, 41.88], [3.92, 7.06, 40.66], [5.63, 6.73, 39.4], [4.5, 5.39, 37.17], [3.92, 7.05, 35.98], [5.63, 6.7, 34.77], [4.34, 5.52, 32.54], [0.49, 3.11, 45.08], [2.2, 2.78, 44.22], [1.07, 1.46, 41.88], [0.49, 3.1, 40.66], [2.21, 2.77, 39.4], [1.08, 1.46, 37.17], [0.53, 3.11, 35.93], [2.23, 2.82, 34.53], [1.11, 1.26, 32.57], [3.35, 4.1, 45.08], [5.06, 3.77, 44.22], [3.92, 2.45, 41.88], [3.35, 4.09, 40.66], [5.06, 3.76, 39.4], [3.93, 2.44, 37.16], [3.38, 4.05, 35.88], [5.1, 3.71, 34.5], [3.93, 2.4, 32.04], [6.2, 5.09, 45.08], [7.92, 4.76, 44.22], [6.78, 3.44, 41.88], [6.21, 5.08, 40.66], [7.92, 4.75, 39.4], [6.77, 3.43, 37.17], [6.2, 5.03, 35.92], [7.92, 4.75, 34.68], [7.13, 3.3, 32.37], [7.92, 0.14, 45.08], [1.63, 13.66, 44.22], [0.5, 12.34, 41.88], [7.92, 0.13, 40.66], [1.64, 13.65, 39.4], [0.5, 12.32, 37.17], [7.92, 0.14, 35.97], [1.62, 13.62, 34.76], [0.34, 12.37, 32.58], [2.78, 1.13, 45.08], [4.49, 0.8, 44.22], [3.35, 13.33, 41.88], [2.78, 1.12, 40.66], [4.49, 0.8, 39.4], [3.36, 13.32, 37.17], [2.8, 1.16, 35.88], [4.42, 0.78, 34.52], [3.08, 13.1, 32.38], [5.63, 2.12, 45.08], [7.34, 1.79, 44.22], [6.21, 0.47, 41.88], [5.64, 2.11, 40.66], [7.35, 1.78, 39.4], [6.2, 0.47, 37.17], [5.59, 2.12, 35.88], [7.38, 1.79, 34.76], [6.34, 0.58, 32.58], [7.34, 11.02, 45.08], [1.06, 10.69, 44.22], [7.92, 9.37, 41.88], [7.35, 11.01, 40.66], [1.07, 10.69, 39.4], [7.92, 9.37, 37.17], [7.37, 10.98, 35.9], [1.11, 10.63, 34.54], [7.89, 9.36, 32.11], [2.2, 12.01, 45.08], [3.92, 11.68, 44.22], [2.78, 10.36, 41.88], [2.21, 12.0, 40.66], [3.92, 11.68, 39.4], [2.78, 10.36, 37.18], [2.21, 11.96, 35.93], [3.92, 11.67, 34.67], [3.11, 10.22, 32.35], [5.06, 13.0, 45.08], [6.77, 12.67, 44.22], [5.64, 11.35, 41.88], [5.06, 12.99, 40.66], [6.78, 12.66, 39.4], [5.63, 11.34, 37.18], [5.03, 13.02, 35.93], [6.76, 12.69, 34.76], [5.6, 11.69, 32.36], [1.63, 9.04, 45.08], [3.35, 8.71, 44.22], [2.21, 7.39, 41.88], [1.64, 9.04, 40.66], [3.35, 8.71, 39.4], [2.2, 7.39, 37.18], [1.6, 9.04, 35.9], [3.38, 8.71, 34.77], [2.27, 7.51, 32.63], [4.49, 10.03, 45.08], [6.2, 9.7, 44.22], [5.06, 8.38, 41.88], [4.49, 10.03, 40.66], [6.21, 9.7, 39.4], [5.07, 8.38, 37.18], [4.53, 10.04, 35.93], [6.23, 9.77, 34.55], [5.12, 8.24, 32.62]], "largest_force_eV_per_A": 0.026}, "notes_on_the_results": {"warnings": ["The joined cell has rearranged, moving an atom of Zn in Zn₃P₂ by 1.9 Å, and another search could end elsewhere."]}, "run_times": ["structure search with the learned potential PET-MAD and D3 (286 atoms): 1,477 s on 16 vCPUs (AMD EPYC).", "r²SCAN+rVV10 potentials and edges of a bulk crystal in our DFT code (40 atoms): 21 s on 16 vCPUs (AMD EPYC).", "HSE06 band edges of a bulk crystal in our DFT code (40 atoms): 12 s on 60 vCPUs (AMD EPYC).", "r²SCAN+rVV10 relaxation of a slab in our DFT code, 5 runs (126 to 286 atoms): 167 to 1,477 s each on 16 vCPUs (AMD EPYC, Intel Xeon).", "r²SCAN+rVV10 single point of a slab in our DFT code, 2 runs (286 atoms): 302 to 335 s each on 60 vCPUs (AMD EPYC, Intel Xeon).", "r²SCAN+rVV10 single point of a slab in our DFT code, 3 runs (126 to 160 atoms): 157 to 316 s each on 16 vCPUs (AMD EPYC, Intel Xeon)."]}